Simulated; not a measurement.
{"formula": "Fr4AgBr3", "space_group": "Cmmm", "property": "effective masses", "method": {"name": "r²SCAN+rVV10 without spin–orbit coupling or phonons, as the bare bands' conductivity masses, averaged over each edge's carriers at 300 K", "program": "The DFT code and BoltzTraP2 26.3.1", "known_error": "In our tests against HSE06 with spin–orbit coupling, r²SCAN's mean masses were 8% off for the electrons of 12 semiconductors and 13% off for the holes of nine, which were mostly too light."}, "notes": ["A carrier's mass is the harmonic mean over directions.", "The distance to the next band is the least at one k-point, among the states within 0.1 eV of the edge.", "Spin–orbit coupling on its heavy atoms can change the masses markedly.", "Coordinates of k are in the reciprocal axes of the conventional cell.", "The remaining notes are on the crystal's structure and ground state.", "Nearly all the compounds of Fr from which the hull is built are copies of like elements' compounds, so a missing competing phase is likelier than usual.", "r²SCAN+rVV10 puts Cu's and Ag's filled d levels too high, so such a compound's gap is typically 1 to 2 eV too narrow, and can close."], "structure": {"cell": {"a": 10.51, "b": 14.806, "c": 5.223}, "sites": [["Fr", "4g", 0.2449, 0, 0], ["Fr", "4j", 0, 0.2482, 0.5], ["Ag", "2c", 0.5, 0, 0.5], ["Br", "2d", 0, 0, 0.5], ["Br", "4e", 0.25, 0.25, 0]], "relaxed_in": "r²SCAN+rVV10", "starting_structure": "a guess, made by putting other elements into another crystal's structure, with its cell estimated from like compounds, by learned potentials and a fit to DFT's volumes"}, "values": {"electron_mass_mₑ": 0.56, "electron_masses_by_direction_mₑ": {"along a": 0.39, "along c": 0.47, "along b": 1.4}, "electron_density_of_states_mass_mₑ": 0.93, "effective_density_of_conduction_states_at_300_K_per_cm3": 2.2e+19, "conduction_bottom_at": "zone-boundary point k = (0.5, 0.5, 0)", "distance_to_the_next_conduction_band_eV": 0.54, "hole_mass_mₑ": 2.7, "hole_masses_by_direction_mₑ": {"along c": 1.1, "along b": 6.0, "along a": 30}, "hole_density_of_states_mass_mₑ": 4.4, "effective_density_of_valence_states_at_300_K_per_cm3": 2.3e+20, "valence_top_at": "zone-boundary point k = (0.5, 0.5, 0.5)", "distance_to_the_next_valence_band_eV": 2.23}, "ground_state": {"method": "r²SCAN+rVV10", "program": "dft", "energy_above_hull_meV_per_atom": 115, "magnetic_order": "none"}, "run_times": {"this_property": ["r²SCAN+rVV10 single point with band energies (8 atoms, 32 k-points, bands at 30 k-points): 61 s on 4 vCPUs (Intel Xeon).", "r²SCAN+rVV10 single point with band energies, 5 runs (8 atoms, 32 k-points): from 23 s (bands at 116 k-points) to 48 s (bands at 320 k-points) on 16 vCPUs (Intel Xeon), summing to 3.1 min.", "BoltzTraP2, band interpolation and Boltzmann transport (8 atoms, 3 bands, 544 irreducible k-points): 12 s on 4 vCPUs (AMD EPYC).", "Together these used 55 vCPU-minutes."]}}